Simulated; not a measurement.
{"series": "Adsorption of H2S and the thiols, RSH, on Si(111), with one H on each top Si atom, beyond DFT", "what_changes": "the group R", "about": "These values are gathered from the members' own records, and the series may have further members that aren't given here. A pair of members is compared in the methods that have both. The methods disagree on it if two put it in opposite orders, each by more than any stated margin, and it's otherwise too close to tell if one is within that margin. Signs are counted likewise. A percentage is null where the mean size is within the margin. Agreement between methods doesn't show that they're right.", "quantities": [{"quantity": "adsorption energy, in eV", "methods_and_checks": ["Plane-wave PAW DFT, with one adsorbate in a periodic slab's cell. A learned potential proposed the poses, r²SCAN+rVV10 relaxed the best, and the other functionals took its lowest structure, which they relaxed again on metals and left as it was elsewhere, so another form may be lower in them. Each value is for the lowest structure found in which the adsorbate stays whole, counted from the clean slab and the free adsorbate, and is negative for binding. A member that reacted in every start, or in effect in its lowest structure, is missing. Reactions weren't searched for and no barrier was calculated, so a member with no remark on a lower product may be only metastable too. Members can also differ in their cell, as each one's coverage shows, and unlike surfaces in their slab's thickness and in how fully they're ended. The methods beyond DFT are single points on r²SCAN+rVV10's structures. The RPA takes the whole slab and PBEsol's orbitals, and rSE adds renormalised single excitations. A CCSD(T)-corrected value is RPA+rSE's on the slab, or failing that r²SCAN+rVV10's, plus CCSD(T)'s difference from it on a capped cluster."], "members": [{"member": "H2S", "note": "0.9 per nm²; no bond to the surface; in r²SCAN+rVV10 its class is unchecked against measurements; in CCSD(T) its class is unchecked against measurements", "CCSD(T)-corrected": -0.13, "RPA+rSE": -0.12, "RPA": -0.09, "r²SCAN+rVV10": -0.12, "rev-vdW-DF2": -0.13, "RPBE-D3": -0.14, "HSE06-D3": -0.18, "ωB97M-V": -0.14}, {"member": "EtSH", "note": "0.9 per nm²; no bond to the surface; in r²SCAN+rVV10 its class is unchecked against measurements; in CCSD(T) its class is unchecked against measurements", "CCSD(T)-corrected": -0.25, "RPA+rSE": -0.25, "RPA": -0.18, "r²SCAN+rVV10": -0.25, "rev-vdW-DF2": -0.26, "RPBE-D3": -0.27, "HSE06-D3": -0.34, "ωB97M-V": -0.31}], "agreement": {"margin": 0.05, "all methods": {"on_each_member's_sign": {"agree": 2, "disagree": 0}, "on_each_pair's_order": {"agree": 1, "disagree": 0}}, "RPA+rSE against CCSD(T)-corrected": {"on_each_member's_sign": {"agree": 2, "disagree": 0}, "on_each_pair's_order": {"agree": 1, "disagree": 0}, "mean_difference": 0.005, "mean_absolute_difference_as_percent_of_the_mean_size": 2.6, "mean_absolute_difference_in_changes_between_members_as_percent_of_their_mean_size": 8.3}, "RPA against CCSD(T)-corrected": {"on_each_member's_sign": {"agree": 2, "disagree": 0}, "on_each_pair's_order": {"agree": 1, "disagree": 0}, "mean_difference": 0.055, "mean_absolute_difference_as_percent_of_the_mean_size": 28.9, "mean_absolute_difference_in_changes_between_members_as_percent_of_their_mean_size": 25.0}, "r²SCAN+rVV10 against CCSD(T)-corrected": {"on_each_member's_sign": {"agree": 2, "disagree": 0}, "on_each_pair's_order": {"agree": 1, "disagree": 0}, "mean_difference": 0.005, "mean_absolute_difference_as_percent_of_the_mean_size": 2.6, "mean_absolute_difference_in_changes_between_members_as_percent_of_their_mean_size": 8.3}, "rev-vdW-DF2 against CCSD(T)-corrected": {"on_each_member's_sign": {"agree": 2, "disagree": 0}, "on_each_pair's_order": {"agree": 1, "disagree": 0}, "mean_difference": -0.005, "mean_absolute_difference_as_percent_of_the_mean_size": 2.6, "mean_absolute_difference_in_changes_between_members_as_percent_of_their_mean_size": 8.3}, "RPBE-D3 against CCSD(T)-corrected": {"on_each_member's_sign": {"agree": 2, "disagree": 0}, "on_each_pair's_order": {"agree": 1, "disagree": 0}, "mean_difference": -0.015, "mean_absolute_difference_as_percent_of_the_mean_size": 7.9, "mean_absolute_difference_in_changes_between_members_as_percent_of_their_mean_size": 8.3}, "HSE06-D3 against CCSD(T)-corrected": {"on_each_member's_sign": {"agree": 2, "disagree": 0}, "on_each_pair's_order": {"agree": 1, "disagree": 0}, "mean_difference": -0.07, "mean_absolute_difference_as_percent_of_the_mean_size": 36.8, "mean_absolute_difference_in_changes_between_members_as_percent_of_their_mean_size": 33.3}, "ωB97M-V against CCSD(T)-corrected": {"on_each_member's_sign": {"agree": 2, "disagree": 0}, "on_each_pair's_order": {"agree": 1, "disagree": 0}, "mean_difference": -0.035, "mean_absolute_difference_as_percent_of_the_mean_size": 18.4, "mean_absolute_difference_in_changes_between_members_as_percent_of_their_mean_size": 41.7}}}]}